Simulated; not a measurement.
{"material": "P4₂/mnm IrO₂(110) on I-4 ZnIn₂Te₄(100)", "family": "metals on semiconductors and insulators", "design": {"substrate": "ZnIn2Te4", "film": "IrO2", "fit": 1}, "method": "One abrupt interface between two stoichiometric slabs in vacuum, at 0 K, with the film strained to the substrate. Indices are on the axes of each space group's standard setting. Each crystal was relaxed beforehand in r²SCAN+rVV10 in VASP. The learned potential PET-MAD ranked its faces and endings, and with D3 chose the arrangement, and but for magnetic metals and some other magnets set the film's thinning and inner displacements and each slab's far face, which DFT holds as they are. r²SCAN+rVV10 in our DFT code (PAW, 480 eV, dipole correction) relaxed up to 6 Å on each side of the interface, and the same atoms of each slab alone, for up to three pairs of endings. The values are those of the pair with the highest work of separation less the cost of its two cuts, which is the potential's less what the bare slabs gain in DFT. Band edges are those of the unstrained bulk crystals in HSE06, plus any spin–orbit shift from r²SCAN in VASP, lined up by the atoms' potentials in each slab's middle, and followed to the interface along any field there.", "check_against_measurements": {"summary": "The barriers were compared with published measurements on 249 pairs, whatever face was measured and with a pair's two barriers related by its measured gap, and were 0.45 eV off for electrons and 0.53 for holes (root mean square), with the largest misses on wide gaps. Their differences between two substrates under one metal beat predicting none, though for electrons only narrowly without the gaps of over 5 eV, but those between two metals on one substrate didn't: they were 0.44 eV off against 0.38, though 70% of those measured at 0.2 eV or more had the right sign. The works were compared with those of 62 pairs, mostly from liquid drops on ceramics or glass and then raised by 28% (the median by which the solid metals' calculated surface energies exceed their liquids' measured surface tensions), and were 0.76 J/m² too high on average, most of all on nitrides, SiC and diamond, and their differences were worse than predicting none (1.04 against 0.54 J/m²). The dipole is unchecked. Where two metals' barriers were calculated to differ by 0.65 eV or more, the measured difference was typically a third of that, so a ranking of metals is the calculation's, and may not hold in real contacts. The 25 electron barriers that were calculated at 0.6 eV or less, with 1.5 eV or more for holes, were 0.5 eV too low on average. About a fifth of the library was added after this comparison: most of its magnets, ordered alloys and semimetals, every crystal of over 24 atoms, and those with Pr, Nd or a noble gas. Eleven electron barriers with those metals, seven of them Cr's, were then 0.77 eV off, or 0.43 without Cr on BN, which was 2.2 eV too low. Three more were stopped unfinished.", "properties": {"electron barrier": {"bar": "missed, with an error in a change of substrate of 0.63 eV, against a bar of 0.40 and 1.31 for predicting no change", "least_change_taken_as_resolved": "0.65 eV"}, "hole barrier": {"bar": "missed, with an error in a change of substrate of 0.80 eV, against a bar of 0.40 and 1.71 for predicting no change", "least_change_taken_as_resolved": "0.8 eV"}}, "failed": {"a barrier's change between two metals on one substrate": "an error of 0.44 eV, against a bar of 0.40 and 0.38 for predicting no change", "work of separation": "an error in a change of 1.04 J/m², against a bar of 0.45 and 0.54 for predicting no change"}}, "known_limit": "Against measurements of liquid metals on crystals with a gap, this method's works of separation did worse than predicting no change. They are those of ideal, clean faces, and can be many times the measured ones, above all on diamond, SiC and nitrides. Our DFT code often warns that a k-mesh, which is shifted off Γ, lacks the crystal's symmetry. For 107 bulk crystals with that warning, the HSE06 gaps were within 0.1 eV of VASP's. Its effect on the slabs is untested.", "warnings": ["Nothing tests how far the two crystals would react in time, or whether this interface could be grown. Other faces, endings or oxygen contents can give very different values."], "caution": "Some of these results are doubtful; see the notes after them.", "substrate": {"formula": "ZnIn2Te4", "space_group": "I-4", "lattice_lengths_A": [6.153, 6.153, 12.383], "face": "(100)", "cells_in_the_ending": 1, "outer_planes_before_relaxing": "Te₂, ZnIn₂ at 1.8 Å (the cut goes through a plane of Te₃, and leaves it partly filled, with Te₂)", "on_the_relaxed_bare_face": "each element's outermost atom lies at a depth of 0.0 Å for Te, 1.5 Å for In and 2.1 Å for Zn", "hse06_gap_eV": 1.45, "r2scan_rvv10_gap_without_spin_orbit_coupling_eV": 1.36, "spin_orbit_coupling_included": true, "bare_ionisation_energy_eV": 5.77, "bare_electron_affinity_eV": 4.32}, "film": {"formula": "IrO2", "space_group": "P4_2/mnm", "lattice_lengths_A": [4.47, 4.47, 3.159], "face": "(110)", "cells_in_the_ending": 1, "outer_planes_before_relaxing": "O, Ir₂O₂ at 1.2 Å, O at 2.4 Å", "on_the_relaxed_bare_face": "each element's outermost atom lies at a depth of 0.0 Å for O and 1.2 Å for Ir", "note": "The lattice lengths are the unstrained crystal's, and the bare levels the strained film's.", "bare_work_function_eV": 6.0}, "fit": "4 cells of IrO₂(110) on 1 of ZnIn₂Te₄(100), with [001] along [010], in 76.2 Å² and 152 atoms; the film is strained by −2.1% and −2.6% in the plane and +1.2% along its normal", "values": {"electron_barrier_eV": 0.86, "hole_barrier_eV": 0.59, "work_of_separation_J_per_m2": 1.38, "shortest_distance_across_A": 1.97, "interface_dipole_eV": 0.83}, "standard_errors": {}, "definitions": {"electron_barrier_eV": "The substrate's conduction edge less the Fermi level.", "hole_barrier_eV": "The Fermi level less the substrate's valence edge.", "work_of_separation_J_per_m2": "The energy to part the interface into two relaxed slabs, with the film still strained.", "shortest_distance_across_A": "The shortest distance between an atom of the substrate and one of the film.", "interface_dipole_eV": "How far joining raises the film's levels against the substrate's, from where a common vacuum level puts them."}, "search": ["the learned potential PET-MAD, with D3's dispersion, relaxed 32 placings, and has a work of separation of 1.29 J/m² for this one", "ZnIn₂Te₄ ends, before relaxing and in one cell of its face, in Te₂, ZnIn₂ at 1.8 Å (the cut goes through a plane of Te₃, and leaves it partly filled, with Te₂)", "IrO₂ ends, before relaxing and in one cell of its face, in O, Ir₂O₂ at 1.2 Å, O at 2.4 Å"], "other_endings": [], "bonding": "shortest distance across 1.97 Å (O–Zn, the film's atom first); contacts within 1.17 times their covalent radii and 0.7 Å of both atoms' shortest: O–Zn 1.3 per nm² at 1.97 Å, O–In 2.6 per nm² at 2.09–2.10 Å, O–Te 1.3 per nm² at 2.21 Å, Ir–Te 2.6 per nm² at 2.59–2.62 Å, Ir–Zn 1.3 per nm² at 2.62 Å", "structure": {"cell_A": [[6.153, 0.0, 0.0], [0.0, 12.383, 0.0], [0.0, 0.0, 51.2]], "symbols": "Te Te Zn In In Te Te Te Te Zn In In Te Te Te Te Zn In In Te Te Te Te Zn In In Te Te Te Te Zn In In Te Te Te Te Zn In In Te Te Te Te Zn In In Te Te Te Te Zn In In Te Te O Ir Ir O O O O Ir Ir O O O O Ir Ir O O O O Ir Ir O O O O Ir Ir O O O O Ir Ir O O O O Ir Ir O O O O Ir Ir O O O O Ir Ir O O O O Ir Ir O O O O Ir Ir O O O O Ir Ir O O O O Ir Ir O O O O Ir Ir O O O O Ir Ir O O O O Ir Ir O O O", "substrate_atoms": 56, "positions_from_the_learned_potential_A": [[4.68, 10.9, 6.89], [1.63, 7.57, 6.96], [2.68, 6.66, 9.05], [3.5, 11.87, 9.1], [0.04, 9.18, 8.46], [1.45, 4.57, 10.04], [4.84, 1.67, 10.17], [4.49, 7.92, 10.4], [1.48, 10.67, 10.5], [0.0, 0.03, 11.83], [6.14, 6.19, 11.83], [3.06, 3.11, 11.83], [4.52, 10.75, 13.13], [1.77, 7.83, 13.27], [1.31, 1.64, 13.45], [4.71, 4.55, 13.59], [3.08, 6.19, 14.9], [3.08, 12.38, 14.9], [6.15, 9.29, 14.9], [1.45, 4.55, 16.21], [4.84, 1.64, 16.35], [4.39, 7.83, 16.53], [1.63, 10.75, 16.67], [6.15, 12.38, 17.98], [6.15, 6.19, 17.98], [3.08, 3.1, 17.98], [4.52, 10.75, 19.29], [1.77, 7.83, 19.42], [1.31, 1.64, 19.6], [4.71, 4.55, 19.74], [3.08, 6.19, 21.05], [3.08, 12.38, 21.05], [6.15, 9.29, 21.05], [1.45, 4.55, 22.36], [4.84, 1.64, 22.5], [4.39, 7.83, 22.68], [1.63, 10.75, 22.82], [6.15, 12.38, 24.13], [6.15, 6.19, 24.13], [3.08, 3.1, 24.13], [4.52, 10.75, 25.44], [1.77, 7.83, 25.58], [1.31, 1.64, 25.76], [4.71, 4.55, 25.89], [2.97, 6.1, 27.17], [2.97, 12.24, 27.3], [6.11, 9.21, 27.11], [1.43, 4.54, 28.48], [4.23, 1.23, 29.42], [4.31, 7.91, 28.73], [1.19, 10.71, 29.04], [5.73, 12.19, 31.07], [2.33, 8.68, 30.88], [2.65, 5.62, 30.65], [1.87, 1.38, 30.89], [5.43, 6.2, 30.98], [5.54, 7.36, 44.31], [5.54, 4.25, 43.04], [0.93, 7.35, 43.13], [0.93, 5.44, 43.18], [0.93, 3.06, 43.14], [5.54, 7.34, 41.85], [5.54, 4.24, 41.11], [5.54, 7.34, 39.89], [0.93, 4.24, 39.89], [0.93, 2.34, 39.9], [0.93, 6.14, 39.89], [5.54, 4.24, 38.64], [5.54, 7.35, 37.92], [5.54, 4.25, 36.69], [0.93, 7.36, 36.66], [0.93, 5.45, 36.65], [0.93, 3.04, 36.71], [5.54, 7.45, 35.42], [5.54, 4.19, 34.76], [5.5, 7.25, 33.39], [0.91, 4.22, 33.52], [0.9, 2.31, 33.44], [0.92, 6.12, 33.5], [5.54, 4.37, 32.21], [5.54, 1.17, 44.31], [5.54, 10.45, 43.04], [0.93, 1.16, 43.13], [0.93, 11.63, 43.18], [0.93, 9.26, 43.14], [5.54, 1.14, 41.85], [5.54, 10.43, 41.11], [5.54, 1.15, 39.89], [0.93, 10.44, 39.89], [0.93, 8.54, 39.9], [0.93, 12.33, 39.89], [5.54, 10.44, 38.64], [5.54, 1.16, 37.92], [5.55, 10.45, 36.67], [0.94, 1.15, 36.68], [0.94, 11.63, 36.64], [0.93, 9.25, 36.68], [5.53, 1.19, 35.48], [5.54, 10.41, 34.7], [5.55, 1.1, 33.38], [0.92, 10.41, 33.43], [0.85, 8.51, 33.22], [0.94, 12.3, 33.56], [5.57, 10.54, 32.09], [2.46, 7.36, 44.31], [2.47, 4.25, 43.04], [4.0, 7.35, 43.13], [4.0, 5.44, 43.18], [4.0, 3.06, 43.14], [2.46, 7.34, 41.85], [2.47, 4.24, 41.11], [2.47, 7.34, 39.89], [4.01, 4.24, 39.89], [4.0, 2.34, 39.9], [4.01, 6.14, 39.89], [2.47, 4.24, 38.64], [2.47, 7.35, 37.92], [2.47, 4.24, 36.69], [4.0, 7.36, 36.66], [4.0, 5.45, 36.65], [4.0, 3.05, 36.73], [2.46, 7.38, 35.4], [2.46, 4.12, 34.76], [2.44, 7.32, 33.32], [4.0, 4.19, 33.52], [4.03, 2.3, 33.28], [3.95, 6.1, 33.61], [2.45, 4.27, 32.27], [2.46, 1.17, 44.31], [2.47, 10.45, 43.04], [4.0, 1.16, 43.13], [4.0, 11.63, 43.18], [4.0, 9.26, 43.14], [2.46, 1.14, 41.85], [2.47, 10.43, 41.11], [2.47, 1.15, 39.89], [4.01, 10.44, 39.89], [4.0, 8.54, 39.9], [4.01, 12.33, 39.89], [2.47, 10.44, 38.64], [2.47, 1.16, 37.92], [2.47, 10.44, 36.66], [4.0, 1.15, 36.69], [4.01, 11.64, 36.67], [4.01, 9.25, 36.69], [2.49, 1.15, 35.42], [2.47, 10.36, 34.69], [2.46, 1.13, 33.4], [4.02, 10.42, 33.41], [4.01, 8.5, 33.28], [3.99, 12.31, 33.38], [2.47, 10.43, 32.12]], "relaxed_positions_A": [[4.68, 10.9, 6.89], [1.63, 7.57, 6.96], [2.68, 6.66, 9.05], [3.5, 11.87, 9.1], [0.04, 9.18, 8.46], [1.45, 4.57, 10.04], [4.84, 1.67, 10.17], [4.49, 7.92, 10.4], [1.48, 10.67, 10.5], [0.0, 0.03, 11.83], [6.14, 6.19, 11.83], [3.06, 3.11, 11.83], [4.52, 10.75, 13.13], [1.77, 7.83, 13.27], [1.31, 1.64, 13.45], [4.71, 4.55, 13.59], [3.08, 6.19, 14.9], [3.08, 12.38, 14.9], [6.15, 9.29, 14.9], [1.45, 4.55, 16.21], [4.84, 1.64, 16.35], [4.39, 7.83, 16.53], [1.63, 10.75, 16.67], [6.15, 12.38, 17.98], [6.15, 6.19, 17.98], [3.08, 3.1, 17.98], [4.52, 10.75, 19.29], [1.77, 7.83, 19.42], [1.31, 1.64, 19.6], [4.71, 4.55, 19.74], [3.08, 6.19, 21.05], [3.08, 12.38, 21.05], [6.15, 9.29, 21.05], [1.45, 4.55, 22.36], [4.84, 1.64, 22.5], [4.39, 7.83, 22.68], [1.63, 10.75, 22.82], [6.15, 12.38, 24.13], [6.15, 6.19, 24.13], [3.08, 3.1, 24.13], [4.52, 10.75, 25.44], [1.77, 7.83, 25.58], [1.31, 1.64, 25.76], [4.71, 4.55, 25.89], [3.0, 6.15, 27.2], [3.04, 12.31, 27.29], [6.15, 9.27, 27.11], [1.62, 4.52, 28.56], [4.32, 1.31, 29.4], [4.37, 7.92, 28.77], [1.22, 10.79, 29.04], [5.72, 12.2, 31.09], [2.4, 8.77, 30.84], [2.5, 5.74, 30.83], [1.91, 1.5, 30.86], [5.4, 6.11, 30.98], [5.53, 7.35, 44.28], [5.53, 4.24, 43.01], [0.92, 7.34, 43.1], [0.92, 5.43, 43.15], [0.92, 3.05, 43.11], [5.53, 7.32, 41.82], [5.54, 4.23, 41.08], [5.54, 7.33, 39.86], [0.92, 4.23, 39.86], [0.92, 2.33, 39.87], [0.92, 6.13, 39.86], [5.54, 4.23, 38.61], [5.54, 7.34, 37.89], [5.53, 4.24, 36.67], [0.92, 7.34, 36.62], [0.92, 5.44, 36.63], [0.92, 3.04, 36.69], [5.54, 7.42, 35.38], [5.52, 4.18, 34.73], [5.49, 7.26, 33.34], [0.91, 4.2, 33.51], [0.89, 2.31, 33.42], [0.9, 6.09, 33.52], [5.53, 4.28, 32.21], [5.53, 1.16, 44.28], [5.53, 10.43, 43.01], [0.92, 1.15, 43.1], [0.92, 11.62, 43.15], [0.92, 9.24, 43.11], [5.53, 1.13, 41.82], [5.54, 10.42, 41.08], [5.54, 1.14, 39.86], [0.92, 10.42, 39.86], [0.92, 8.52, 39.87], [0.92, 12.32, 39.86], [5.54, 10.42, 38.61], [5.54, 1.14, 37.89], [5.54, 10.43, 36.64], [0.92, 1.14, 36.65], [0.92, 11.62, 36.62], [0.92, 9.24, 36.65], [5.53, 1.21, 35.44], [5.53, 10.4, 34.67], [5.54, 1.09, 33.37], [0.91, 10.4, 33.42], [0.86, 8.5, 33.22], [0.93, 12.29, 33.5], [5.54, 10.51, 32.09], [2.46, 7.35, 44.28], [2.46, 4.24, 43.01], [4.0, 7.34, 43.1], [4.0, 5.43, 43.15], [4.0, 3.05, 43.11], [2.46, 7.32, 41.82], [2.46, 4.23, 41.08], [2.46, 7.33, 39.86], [4.0, 4.23, 39.86], [4.0, 2.33, 39.87], [4.0, 6.13, 39.86], [2.46, 4.23, 38.61], [2.46, 7.34, 37.89], [2.46, 4.24, 36.67], [4.0, 7.34, 36.63], [4.0, 5.44, 36.63], [4.0, 3.04, 36.7], [2.45, 7.4, 35.36], [2.45, 4.13, 34.74], [2.42, 7.31, 33.31], [3.99, 4.18, 33.5], [4.03, 2.29, 33.29], [3.94, 6.09, 33.59], [2.44, 4.2, 32.24], [2.46, 1.16, 44.28], [2.46, 10.43, 43.01], [4.0, 1.15, 43.1], [4.0, 11.62, 43.15], [4.0, 9.24, 43.11], [2.46, 1.13, 41.82], [2.46, 10.42, 41.08], [2.46, 1.14, 39.86], [4.0, 10.42, 39.86], [4.0, 8.52, 39.87], [4.0, 12.32, 39.86], [2.46, 10.42, 38.61], [2.46, 1.14, 37.89], [2.46, 10.42, 36.63], [4.0, 1.14, 36.65], [4.0, 11.62, 36.62], [4.0, 9.24, 36.65], [2.47, 1.14, 35.41], [2.46, 10.34, 34.66], [2.46, 1.12, 33.36], [4.0, 10.41, 33.4], [3.99, 8.51, 33.25], [3.99, 12.3, 33.36], [2.47, 10.44, 32.11]], "largest_force_eV_per_A": 0.051}, "notes_on_the_results": {"warnings": ["ZnIn₂Te₄'s bare levels, and so the dipole, are those of its partly filled plane, and may be far from a real surface's. So may the line-up, where the crystals hardly bond.", "The joined cell has rearranged, moving an atom of In in ZnIn₂Te₄ by 3.6 Å, and another search could end elsewhere.", "The crystals have begun to react or mix, and the values include that. These atoms have lost at least half of their shortest bonds to their own crystal, and are bonded to the other: 1 Te of ZnIn₂Te₄ (from In to Ir)."]}, "run_times": ["structure search with the learned potential PET-MAD and D3 (152 atoms): 600 s on 16 vCPUs (AMD EPYC).", "r²SCAN+rVV10 potentials and edges of a bulk crystal in our DFT code (7 atoms): 10 s on 16 vCPUs (AMD EPYC).", "HSE06 band edges of a bulk crystal in our DFT code (7 atoms): 14 s on 16 vCPUs (AMD EPYC).", "r²SCAN+rVV10 relaxation of a slab in our DFT code, 3 runs (56 to 152 atoms): 96 to 927 s each on 16 vCPUs (AMD EPYC).", "r²SCAN+rVV10 single point of a slab in our DFT code (152 atoms): 430 s on 60 vCPUs (Intel Xeon).", "r²SCAN+rVV10 single point of a slab in our DFT code, 2 runs (56 to 96 atoms): 145 to 187 s each on 16 vCPUs (AMD EPYC)."]}